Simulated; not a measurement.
{"formula": "La3AcCu2O8", "space_group": "P4mm", "property": "magnetic ground state among collinear orders", "method": {"name": "r²SCAN", "program": "dft", "known_error": "On insulators without a U in our tests, it told rightly whether a magnet has a net moment or is an antiferromagnet in 124 of 135, missed measured ordered moments by 0.4 μB on average, and gave an order to 9 of 22 that really have none."}, "notes": ["The moments are spins alone, and a site's is that within a sphere whose radius is about 0.4 of its atom's shortest bond.", "A label such as Cu1 counts that element's sites, in the structure's order.", "The values with spin–orbit coupling rest on a further run, with no atom moved and the spins started along c. All the others leave it out."], "caution": "Some of these results are doubtful; see the notes after them.", "structure": {"cell": {"a": 4.014, "c": 12.772}, "sites": [["La", "1a", 0, 0, 0], ["La", "1a", 0, 0, 0.2922], ["La", "1b", 0.5, 0.5, 0.4919], ["Cu", "1a", 0, 0, 0.6365], ["Cu", "1b", 0.5, 0.5, 0.1464], ["Ac", "1b", 0.5, 0.5, 0.7919], ["O", "2c", 0.5, 0, 0.1468], ["O", "2c", 0.5, 0, 0.3925], ["O", "2c", 0.5, 0, 0.6383], ["O", "2c", 0.5, 0, 0.9002]], "relaxed_in": "r²SCAN", "starting_structure": "a guess, made by putting other elements into another crystal's structure, and relaxing or resizing it with learned potentials"}, "values": {"magnetic_order": "antiferromagnetic", "kind_of_order_is_decided_in_this_method": true, "net_moment_μB_per_formula_unit": 0.0, "site_moments_μB": {"Cu1": [0.47, -0.47], "Cu2": [0.48, -0.48]}, "with_spin_orbit": {"sizes_of_spin_moments_μB": {"Cu": 0.47}}, "without_it_on_the_same_k_points": {"sizes_of_spin_moments_μB": {"Cu": 0.47}}, "list_of_orders": [{"order": "the ground state's order (spins opposed in all of the Cu1–Cu1 pairs at 4.01 Å and all of the Cu2–Cu2 pairs at 4.01 Å)", "energy_meV_per_magnetic_atom": -47}, {"order": "spins opposed in all of the Cu2–Cu2 pairs at 4.01 Å (0.5 μB on only half of the Cu)", "energy_meV_per_magnetic_atom": -24}, {"order": "spins opposed in all of the Cu1–Cu1 pairs at 4.01 Å and none of the Cu2–Cu2 pairs at 4.01 Å (0.2 to 0.5 μB on Cu)", "energy_meV_per_magnetic_atom": -23}, {"order": "parallel spins (0.1 μB on Cu)", "energy_meV_per_magnetic_atom": 0}]}, "ground_state": {"method": "r²SCAN", "program": "dft", "energy_above_hull_meV_per_atom": 11}, "notes_on_the_results": {"notes": ["By their coarse meshes of k-points, the list's energies can be several meV off.", "Spins are opposed in all of the Cu1–Cu1 pairs at 4.01 Å and in all of the Cu2–Cu2 pairs at 4.01 Å. The spins form alternating (110) layers, 2.8 Å apart. The pairs that O bridges at over 140° are Cu–O–Cu at 4.01 Å (179 to 180°), all opposed.", "This is the lowest state found from ten collinear starts. The list's distances and energies, per Cu, are from rougher runs with fewer k-points, on the structure relaxed from parallel spins. With the two compared states relaxed and with the full k-points, this state lies 38 meV per Cu below the state without moments. The list leaves out further states, from −0.4 up.", "Without a U, the gap in r²SCAN of a compound with moments on an open d shell can be several times too narrow."]}}